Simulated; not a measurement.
{"formula": "Ti2Pt3Si4", "space_group": "Cmce", "property": "orbital make-up of the electronic states", "method": {"name": "r²SCAN, with Löwdin's projections of the states", "program": "our DFT code", "known_error": "In our tests on 61 crystals, our DFT code and VASP agreed within 0.05 eV on a centre and 1 point on a share nine times in ten, but another choice of orbitals often changes a share by 10 to 60% of itself, and typically moves a centre by 0.1 eV, or by 0.3 for an early metal's d and 0.7 for a metal's p."}, "notes": ["Our DFT code projects the states on free atoms' orbitals, made orthogonal by Löwdin's method, and our own script averages over energy, so counts and shares are approximate.", "A shell's centre is the mean energy of the middle 80% of its filled states, over all its element's atoms, and its marks are the means around their 10% and 90% points. Its count includes its share of the bonds, so a formally empty shell has one too.", "Energies are from the Fermi level, and states are counted down to −12 eV, or −17 for Ti 3d and Si 3p. A shell may have gaps between its marks, so its centre is a mean and needn't be a level. Weight in a distant band can pull a mark far out, and the centre too.", "Densities of states are of both spins, and are converged to about 5%, except beside narrow peaks and in dips. Those at the Fermi level are averaged over about 0.1 eV, so beside a steep edge they take in its tail.", "The rest of the states lies in shells that aren't named, such as most elements' outer s, or in no orbital, as between the atoms. Most metals' empty p shells aren't projected on, so their neighbours' counts and shares take in part of that weight.", "These states are calculated without spin–orbit coupling, which would split Pt 5d."], "structure": {"cell": {"a": 5.373, "b": 14.142, "c": 7.007}, "sites": [["Ti", "8f", 0, 0.0893, 0.4052], ["Pt", "4a", 0, 0, 0], ["Pt", "8e", 0.25, 0.2648, 0.25], ["Si", "8e", 0.25, 0.4353, 0.25], ["Si", "8f", 0, 0.1736, 0.0285]], "relaxed_in": "r²SCAN", "starting_structure": "a guess, made by putting other elements into a known structure and scaling its cell"}, "values": {"filled_shells": {"Ti 3d": {"electrons_per_atom": 3.0, "centre_eV": -1.98, "lower_mark_eV": -6.0, "upper_mark_eV": -0.3}, "Pt 5d": {"electrons_per_atom": 8.9, "centre_eV": -5.35, "lower_mark_eV": -7.8, "upper_mark_eV": -2.7}, "Si 3p": {"electrons_per_atom": 2.9, "centre_eV": -5.1, "lower_mark_eV": -9.3, "upper_mark_eV": -1.5}}, "states_at_the_fermi_level_per_eV_per_atom": 0.44, "mean_states_per_eV_per_atom_in_ranges_from_the_fermi_level": {"−1.5 to 0 eV": 0.4, "−0.3 to 0 eV": 0.39, "0 to 0.3 eV": 0.42, "0 to 1.5 eV": 0.67}, "shares_at_the_fermi_level_percent": {"Ti 3d": 57, "Pt 5d": 21, "Si 3p": 15, "the rest": 6}, "states_at_the_fermi_level_per_eV_per_atom_of_its_element": {"Ti 3d": 1.14, "Pt 5d": 0.27, "Si 3p": 0.15}}, "ground_state": {"method": "r²SCAN", "program": "our DFT code", "energy_above_hull_meV_per_atom": 149, "magnetic_order": "none"}, "notes_on_the_results": {"notes": ["Within 1.5 eV of the Fermi level the density of states, per eV and atom and averaged over about 0.1 eV, is highest (1.09) at the upper end of that range. Within 1.5 eV of the Fermi level it is lowest (0.28) at −0.70 eV."]}, "run_times": {"this_property": ["Our DFT code, r²SCAN single point with density of states (18 atoms, 245 k-points, 1,690-point k-mesh for the density of states): 55 s on 16 vCPUs (AMD EPYC)."]}}